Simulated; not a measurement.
{"formula": "CaSb6S8I4", "space_group": "P-1", "property": "Bader charges", "method": {"name": "r²SCAN+rVV10, with Bader's analysis of the density", "program": "our DFT code", "known_error": "In our tests on over 100 crystals, our DFT code's and VASP's mean charges of an element differed by 0.01 e in the median, and by about 0.3 e at most, in perchlorates, where our DFT code's match a calculation with all the electrons."}, "notes": ["Sites are numbered by element in the order of the structure's list, and are given only where an element's atoms differ by 0.05 e or more.", "A Bader charge is not an oxidation state: in a salt it's usually smaller, and in an alloy it also counts how the atoms share the space.", "Our own script averages the atoms' charges, and gives any maximum of the density on a bond between two like atoms of a non-metal or metalloid to those atoms.", "The values leave out spin–orbit coupling.", "The remaining notes are on the crystal's structure and ground state.", "The gap in r²SCAN+rVV10 is typically 20 to 30% too narrow, by our tests.", "With spin–orbit coupling a gap in r²SCAN+rVV10 is usually too narrow, so it needn't be nearer the real one than the gap without."], "values": {"mean_charges_e": {"Ca": 1.54, "Sb": 1.22, "S": -0.89, "I": -0.44}, "charges_of_unlike_sites_e": {"S1": -0.92, "S2": -0.92, "S3": -0.8, "S4": -0.93}, "mean_basin_volumes_Å3": {"Ca": 13.8, "Sb": 22.8, "S": 28.8, "I": 44.9}}, "structure": {"cell": {"a": 7.278, "b": 8.988, "c": 9.076, "alpha": 91.64, "beta": 107.99, "gamma": 95.82}, "sites": [["Ca", "1a", 0, 0, 0], ["Sb", "2i", 0.2152, 0.2979, 0.7734], ["Sb", "2i", 0.2446, 0.9303, 0.437], ["Sb", "2i", 0.2512, 0.6419, 0.1488], ["S", "2i", 0.0847, 0.3164, 0.0067], ["S", "2i", 0.0894, 0.0185, 0.7173], ["S", "2i", 0.103, 0.6448, 0.3937], ["S", "2i", 0.3555, 0.9205, 0.1988], ["I", "2i", 0.3406, 0.2813, 0.448], ["I", "2i", 0.3518, 0.6716, 0.8531]], "relaxed_in": "r²SCAN+rVV10", "starting_structure": "a guess, made by putting other elements into another crystal's structure, and relaxing or resizing it with learned potentials"}, "ground_state": {"method": "r²SCAN+rVV10", "program": "our DFT code", "energy_above_hull_meV_per_atom": 0, "magnetic_order": "none"}, "run_times": {"this_property": ["Our DFT code, r²SCAN+rVV10 single point with Bader charges (19 atoms, 72 k-points): 29 s on 16 vCPUs (Intel Xeon)."]}}